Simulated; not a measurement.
{"series": "Ordered monolayers: R = butyl; bare hexagonal La₂O₃(0001); 3.74 molecules per nm²", "what_changes": "the head", "about": "These values are gathered from the members' own records, and the series may have further members that aren't given here. A pair of members is compared in the methods that have both. The methods disagree on it if two put it in opposite orders, each by more than any stated margin, and it's otherwise too close to tell if one is within that margin. Signs are counted likewise. A percentage is null where the mean size is within the margin. Agreement between methods doesn't show that they're right.", "quantities": [{"quantity": "the energy of the equation, per molecule, in eV", "methods_and_checks": ["Plane-wave PAW DFT in VASP 6.6.1, at 0 K with no vibrations. rev-vdW-DF2 relaxed the structures, and r²SCAN+rVV10, optB88-vdW and BEEF-vdW are single points on those. These calculations missed our marks against measured monolayers, as their changes of work function are off by 69 to 87%, mostly too negative, and their energies are unchecked. A second, harder search of 55 random layers found a packing over 0.1 eV lower for 3 of them, by up to 0.3 eV (16%). It moved their changes of work function, which depend strongly on the packing, by about 0.14 eV (12%) on average, and by up to 1.6 eV."], "members": [{"member": "R–COOH → RCOO* + H*", "note": "One of the face's O has moved by 1.1 Å under the layer, and the values include that change of the face.", "rev-vdW-DF2": -2.15, "r²SCAN+rVV10": -2.42, "optB88-vdW": -2.41, "BEEF-vdW": -1.77}, {"member": "R–NH₂ → RNH₂*", "rev-vdW-DF2": -0.98, "r²SCAN+rVV10": -1.06, "optB88-vdW": -1.18, "BEEF-vdW": -0.7}, {"member": "R–OH → RO* + H*", "note": "One of the face's O has moved by 1.1 Å under the layer, and the values include that change of the face.", "rev-vdW-DF2": -1.43, "r²SCAN+rVV10": -1.63, "optB88-vdW": -1.61, "BEEF-vdW": -1.07}, {"member": "R–SH → RS* + H*", "note": "One of the face's O has moved by 2.4 Å under the layer, and the values include that change of the face.", "rev-vdW-DF2": -1.63, "r²SCAN+rVV10": -1.85, "optB88-vdW": -1.79, "BEEF-vdW": -1.31}, {"member": "R–SO₃H → RSO₃* + H*", "note": "One of the face's O has moved by 2.4 Å under the layer, and the values include that change of the face.", "rev-vdW-DF2": -3.0, "r²SCAN+rVV10": -3.28, "optB88-vdW": -3.27, "BEEF-vdW": -2.75}], "agreement": {"margin": 0.1, "all methods": {"on_each_member's_sign": {"agree": 5, "disagree": 0}, "on_each_pair's_order": {"agree": 10, "disagree": 0}}, "r²SCAN+rVV10 against rev-vdW-DF2": {"on_each_member's_sign": {"agree": 5, "disagree": 0}, "on_each_pair's_order": {"agree": 10, "disagree": 0}, "mean_difference": -0.21, "mean_absolute_difference_as_percent_of_the_mean_size": 11.4, "mean_absolute_difference_in_changes_between_members_as_percent_of_their_mean_size": 9.9}, "optB88-vdW against rev-vdW-DF2": {"on_each_member's_sign": {"agree": 5, "disagree": 0}, "on_each_pair's_order": {"agree": 10, "disagree": 0}, "mean_difference": -0.214, "mean_absolute_difference_as_percent_of_the_mean_size": 11.6, "mean_absolute_difference_in_changes_between_members_as_percent_of_their_mean_size": 6.3}, "BEEF-vdW against rev-vdW-DF2": {"on_each_member's_sign": {"agree": 5, "disagree": 0}, "on_each_pair's_order": {"agree": 10, "disagree": 0}, "mean_difference": 0.318, "mean_absolute_difference_as_percent_of_the_mean_size": 17.3, "mean_absolute_difference_in_changes_between_members_as_percent_of_their_mean_size": 7.1}}}, {"quantity": "the change of work function, in eV", "methods_and_checks": ["Plane-wave PAW DFT in VASP 6.6.1, at 0 K with no vibrations. rev-vdW-DF2 relaxed the structures, and r²SCAN+rVV10, optB88-vdW and BEEF-vdW are single points on those. These calculations missed our marks against measured monolayers, as their changes of work function are off by 69 to 87%, mostly too negative, and their energies are unchecked. A second, harder search of 55 random layers found a packing over 0.1 eV lower for 3 of them, by up to 0.3 eV (16%). It moved their changes of work function, which depend strongly on the packing, by about 0.14 eV (12%) on average, and by up to 1.6 eV."], "members": [{"member": "R–COOH → RCOO* + H*", "note": "One of the face's O has moved by 1.1 Å under the layer, and the values include that change of the face.", "rev-vdW-DF2": -0.94, "r²SCAN+rVV10": -0.9, "optB88-vdW": -0.93, "BEEF-vdW": -0.83}, {"member": "R–NH₂ → RNH₂*", "rev-vdW-DF2": -1.2, "r²SCAN+rVV10": -1.17, "optB88-vdW": -1.2, "BEEF-vdW": -1.2}, {"member": "R–OH → RO* + H*", "note": "One of the face's O has moved by 1.1 Å under the layer, and the values include that change of the face.", "rev-vdW-DF2": -1.27, "r²SCAN+rVV10": -1.21, "optB88-vdW": -1.26, "BEEF-vdW": -1.16}, {"member": "R–SH → RS* + H*", "note": "One of the face's O has moved by 2.4 Å under the layer, and the values include that change of the face.", "rev-vdW-DF2": -0.44, "r²SCAN+rVV10": -0.4, "optB88-vdW": -0.42, "BEEF-vdW": -0.33}, {"member": "R–SO₃H → RSO₃* + H*", "note": "One of the face's O has moved by 2.4 Å under the layer, and the values include that change of the face.", "rev-vdW-DF2": -1.23, "r²SCAN+rVV10": -1.19, "optB88-vdW": -1.23, "BEEF-vdW": -1.1}], "agreement": {"margin": 0.3, "all methods": {"on_each_member's_sign": {"agree": 5, "disagree": 0}, "on_each_pair's_order": {"agree": 5, "disagree": 0, "too_close_to_tell": 5}}, "r²SCAN+rVV10 against rev-vdW-DF2": {"on_each_member's_sign": {"agree": 5, "disagree": 0}, "on_each_pair's_order": {"agree": 5, "disagree": 0, "too_close_to_tell": 5}, "mean_difference": 0.042, "mean_absolute_difference_as_percent_of_the_mean_size": 4.1, "mean_absolute_difference_in_changes_between_members_as_percent_of_their_mean_size": 3.1}, "optB88-vdW against rev-vdW-DF2": {"on_each_member's_sign": {"agree": 5, "disagree": 0}, "on_each_pair's_order": {"agree": 5, "disagree": 0, "too_close_to_tell": 5}, "mean_difference": 0.008, "mean_absolute_difference_as_percent_of_the_mean_size": 0.8, "mean_absolute_difference_in_changes_between_members_as_percent_of_their_mean_size": 2.6}, "BEEF-vdW against rev-vdW-DF2": {"on_each_member's_sign": {"agree": 5, "disagree": 0}, "on_each_pair's_order": {"agree": 5, "disagree": 0, "too_close_to_tell": 5}, "mean_difference": 0.092, "mean_absolute_difference_as_percent_of_the_mean_size": 9.1, "mean_absolute_difference_in_changes_between_members_as_percent_of_their_mean_size": 13.3}}}]}